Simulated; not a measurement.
{"formula": "V9Se8", "space_group": "P1", "property": "spontaneous polarisation and its reversal", "method": {"name": "r²SCAN, with a search for a non-polar structure from which the Berry phase could be followed, at 0 K", "program": "The DFT code, with our own scripts for that search", "known_error": "The error of these figures isn't known, since our tests against measurement counted no such run."}, "notes": ["Of six far references that were found, DFT was given only the two that a learned potential, PET-OMat, chose after relaxing each itself. No value here is the potential's.", "The search can miss a real ferroelectric, as in our tests it did NaNO₂, which reverses by turning its groups.", "The remaining notes are on the crystal's structure and ground state.", "r²SCAN can choose the wrong magnetic order, or give one to a crystal that really has none."], "caution": "Some of these results are doubtful; see the notes after them.", "structure": {"cell": {"a": 6.75, "b": 6.986, "c": 7.318, "alpha": 74.93, "beta": 74.44, "gamma": 88.69}, "sites": [["V", "1a", 0, 0, 0], ["V", "1a", 0.0105, 0.9862, 0.5021], ["V", "1a", 0.178, 0.3723, 0.862], ["V", "1a", 0.2243, 0.3824, 0.3466], ["V", "1a", 0.6702, 0.2269, 0.0262], ["V", "1a", 0.8502, 0.6155, 0.3878], ["V", "1a", 0.8457, 0.6028, 0.8821], ["V", "1a", 0.919, 0.2952, 0.6656], ["V", "1a", 0.9276, 0.3014, 0.2197], ["Se", "1a", 0.136, 0.6364, 0.5542], ["Se", "1a", 0.1389, 0.6446, 0.0562], ["Se", "1a", 0.2633, 0.1175, 0.6501], ["Se", "1a", 0.2693, 0.1106, 0.1577], ["Se", "1a", 0.5895, 0.4897, 0.7298], ["Se", "1a", 0.6051, 0.4985, 0.2244], ["Se", "1a", 0.7232, 0.9568, 0.829], ["Se", "1a", 0.7243, 0.9672, 0.3355]], "relaxed_in": "r²SCAN", "starting_structure": "a guess, made by putting other elements into another crystal's structure, and relaxing or resizing it with learned potentials"}, "values": {"spontaneous_polarisation_μC_per_cm2": null, "switching_barrier_upper_bound_meV_per_atom": null, "polar_well_depth_upper_bound_meV_per_atom": null, "ideal_switching_field_upper_bound_MV_per_cm": null}, "ground_state": {"method": "r²SCAN", "program": "dft", "energy_above_hull_meV_per_atom": 97, "magnetic_order": "antiferromagnetic"}, "notes_on_the_results": {"notes": ["This run failed a check, so its figures are only in these notes, as calculated, and aren't given as values. The non-polar structure that was found is so distant that, without a firm path to it, it says little of the polar well.", "No polarisation or barrier is given. The reference is a non-polar structure halfway to the reversed crystal, but it came out with no gap, or one under 0.15 eV, which in a magnet may be a failing of the calculation. Each atom is taken straight to a nearby place of its kind in the reversed copy, so routes on which a group turns far, and most on which layers slide, aren't tried.", "Relaxed with its symmetry held, the reference has space group P-1, and came out 147 meV per atom above the crystal.", "With its own axes and origin, it has a = 6.877 Å, b = 7.247 Å, c = 7.478 Å, alpha = 61.14°, beta = 72.71° and gamma = 74.81°, with V at 1a (0, 0, 0), V at 2i (0.293, 0.1861, 0.0299), V at 2i (0.2944, 0.6461, 0.0248), V at 2i (0.3396, 0.0746, 0.6855), V at 2i (0.3549, 0.5619, 0.6823), Se at 2i (0.0747, 0.3704, 0.7403), Se at 2i (0.0803, 0.8545, 0.7334), Se at 2i (0.3783, 0.7739, 0.2725) and Se at 2i (0.3847, 0.2602, 0.2885).", "Another reference, in space group P-1, lies 182 meV per atom above the crystal. It gives no polarisation, since its moments aren't the crystal's.", "The calculations for the lowest reference didn't settle, so no depth is given for the polar well.", "The search found only far references, which take a large shear, or a shift of over 1.2 Å for some atom or 0.56 Å as a root mean square. A real crystal may well not switch by so long a route.", "The remaining notes are on the crystal's structure and ground state.", "Without a U, the gap in r²SCAN of a compound with moments on an open d shell can be several times too narrow."]}, "run_times": {"this_property": ["The learned potential PET-OMat, screening of polarisation-switching paths (34 atoms, 6 paths): 56 s on 4 vCPUs (AMD EPYC).", "r²SCAN relaxation, 4 runs (34 atoms, spin-polarised): from 54 s (32 k-points, 2 steps) to 5.6 min (36 k-points, 31 steps) on 16 vCPUs (AMD EPYC), summing to 10 min.", "r²SCAN single point, 2 runs (34 atoms, spin-polarised): 43 s (60 k-points) and 1.7 min (168 k-points) on 16 vCPUs (AMD EPYC).", "r²SCAN single point with band energies, 5 runs (34 atoms, spin-polarised): from 80 s (60 k-points, bands at 15 k-points) to 6.0 min (168 k-points, bands at 228 k-points) on 16 vCPUs (AMD EPYC), summing to 16 min.", "Together these used 7.7 vCPU-hours."]}}